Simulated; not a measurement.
{"formula": "Ra2CrH6", "space_group": "Fm-3m", "property": "magnetocrystalline anisotropy and orbital moments", "method": {"name": "r²SCAN with spin–orbit coupling, by second variation with a local stand-in for r²SCAN's exchange–correlation kernel in the spins' response", "program": "dft", "known_error": "We haven't tested its orbital moments against measurements."}, "notes": ["Orbital moments are means over a site's atoms, within atomic spheres, in second variation, and positive where parallel to the atom's spin.", "The finest k-mesh has 343 points, with 87 empty bands and a smearing of 0.1 eV.", "The remaining notes are on the crystal's structure and ground state.", "Nearly all the compounds of Ra from which the hull is built are copies of like elements' compounds, so a missing competing phase is likelier than usual.", "r²SCAN can give a metal moments that are too large, or that the real one lacks, and can choose the wrong order."], "values": {"anisotropy_constant_MJ_per_m3": null, "spin_magnetisation_T": 0.25, "orbital_moments_μB": {"spins along a": {"Cr": -0.038}}}, "structure": {"cell": {"a": 8.288}, "sites": [["Ra", "8c", 0.25, 0.25, 0.25], ["Cr", "4a", 0, 0, 0], ["H", "24e", 0.2146, 0, 0]], "relaxed_in": "r²SCAN", "starting_structure": "a guess, made by putting other elements into another crystal's structure, with its cell estimated from like compounds, by learned potentials and a fit to DFT's volumes"}, "ground_state": {"method": "r²SCAN", "program": "dft", "energy_above_hull_meV_per_atom": 0, "magnetic_order": "ferromagnetic"}, "notes_on_the_results": {"notes": ["Spin–orbit coupling is added to the collinear state by second variation. In r²SCAN the spin moments within atomic spheres are Cr 2.17 μB.", "The crystal and its order are cubic, so to second order in the coupling no direction is favoured. The fourth-order constant that is left isn't calculated. In a metal it is usually some hundredths of a MJ/m³, but can be much more where an atom has a large orbital moment."]}, "run_times": {"this_property": ["r²SCAN single point with force-theorem magnetic anisotropy (9 atoms, 7×7×7 k-mesh, spin-polarised): 48 s on 4 vCPUs (Intel Xeon)."]}}